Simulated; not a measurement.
{"material": "amorphous Si₅₆Ta₃₂Al₁₂ oxynitride with 40% N", "family": "silicate, aluminate and oxynitride glasses", "design": {"Al": 12, "Mg": 0, "Sr": 0, "La": 0, "Y": 0, "Sc": 0, "Ta": 32, "Ti": 0, "nitrogen": 40}, "nominal_atomic_percent": {"Si": 20.36, "Ta": 11.64, "Al": 4.36, "O": 38.18, "N": 25.45}, "method": "One small cell of this glass, which a learned potential quenched from the melt. r²SCAN in the DFT code relaxed the atoms without spin, in a cell whose volume the potential had set, and HSE06 was run on the result. A gap lies between a cell's highest filled and lowest empty levels at Γ, so tail and defect states count. The formation energy is from the elements' crystals and O₂ and N₂ molecules, with no correction. The quench is many orders of magnitude faster than any real melt's, and the glass has no hydrogen or pores, so a deposited film may be denser or lighter. This composition may crystallise, unmix or lose nitrogen when it is really melted.", "check_against_measurements": "None of these values has been checked against measurements.", "atoms_in_the_cell": {"Al": 3, "N": 21, "O": 32, "Si": 17, "Ta": 10}, "shows_crystalline_order": false, "formation_energy_ev_per_atom": -2.099, "r2scan_gap_ev": 2.517, "hse06_gap_ev": 3.397, "relaxation": {"converged": true, "steps": 9, "energy_change_ev": -0.381, "largest_force_left_ev_per_angstrom": 0.026}, "structure_from_the_learned_potential": {"cubic_cell_side_angstrom": 10.417, "positions_angstrom": {"Al": [[0.623, 7.088, 4.401], [6.926, 6.792, 8.163], [0.647, 2.941, 0.469]], "N": [[3.177, 2.522, 2.581], [8.306, 5.114, 1.886], [0.324, 2.792, 2.328], [3.46, 5.171, 3.537], [10.336, 0.092, 3.452], [2.718, 0.427, 4.947], [2.678, 6.549, 9.281], [7.067, 9.654, 3.096], [5.798, 0.766, 4.586], [9.145, 10.009, 1.062], [1.585, 9.655, 1.411], [3.42, 9.686, 10.049], [4.276, 0.01, 2.534], [0.579, 4.782, 0.324], [3.617, 3.949, 8.633], [8.28, 1.946, 3.518], [10.124, 1.857, 9.718], [3.333, 5.493, 6.649], [0.542, 7.32, 0.083], [5.901, 3.297, 2.463], [0.72, 5.639, 3.078]], "O": [[3.774, 1.314, 8.392], [2.238, 2.16, 0.022], [0.861, 8.77, 5.405], [7.881, 2.053, 0.645], [4.062, 2.75, 5.705], [5.61, 9.873, 8.383], [10.361, 7.958, 2.797], [6.496, 9.584, 0.498], [3.289, 9.296, 7.34], [5.318, 6.222, 8.55], [10.112, 6.193, 5.633], [7.486, 8.117, 9.073], [9.449, 3.153, 7.295], [0.012, 0.559, 7.335], [7.044, 7.331, 6.505], [2.525, 7.182, 4.807], [8.228, 5.621, 8.329], [5.701, 6.359, 2.118], [4.603, 2.202, 0.308], [8.384, 0.015, 5.419], [7.984, 0.321, 9.109], [3.303, 7.197, 1.65], [5.312, 6.106, 5.031], [4.007, 4.664, 1.048], [4.608, 8.73, 4.572], [0.525, 5.435, 8.069], [8.015, 7.598, 1.548], [1.652, 3.889, 5.196], [7.553, 6.732, 3.932], [0.098, 1.911, 5.015], [1.464, 2.625, 7.728], [7.682, 4.884, 5.77]], "Si": [[7.676, 9.225, 1.563], [8.86, 0.924, 10.334], [10.392, 2.037, 8.047], [4.469, 3.207, 1.649], [5.426, 9.759, 3.591], [4.037, 10.127, 8.535], [3.843, 5.649, 8.341], [6.894, 6.258, 5.342], [10.016, 1.76, 3.455], [7.45, 0.574, 4.188], [7.275, 6.393, 2.395], [6.892, 9.557, 9.309], [0.045, 9.503, 2.129], [3.707, 5.98, 5.044], [3.55, 2.514, 9.474], [4.145, 5.88, 2.142], [1.057, 5.908, 9.52]], "Ta": [[3.021, 0.488, 1.209], [2.407, 8.04, 0.245], [4.034, 1.559, 4.184], [1.731, 4.019, 3.357], [10.1, 6.132, 1.541], [2.929, 9.084, 5.511], [2.777, 3.591, 6.764], [10.271, 0.04, 5.491], [9.309, 5.047, 6.944], [7.691, 3.193, 2.115]]}}, "structure_relaxed_by_dft": {"cubic_cell_side_angstrom": 10.417, "positions_angstrom": {"Al": [[0.621, 7.083, 4.465], [6.887, 6.871, 8.106], [0.662, 2.921, 0.49]], "N": [[3.209, 2.45, 2.553], [8.347, 5.093, 1.958], [0.374, 2.784, 2.359], [3.464, 5.138, 3.51], [10.38, 0.092, 3.486], [2.74, 0.422, 4.92], [2.671, 6.538, 9.278], [7.071, 9.628, 3.088], [5.808, 0.725, 4.604], [9.156, 10.016, 1.1], [1.611, 9.647, 1.475], [3.405, 9.695, 10.045], [4.308, 10.402, 2.506], [0.64, 4.77, 0.364], [3.641, 3.951, 8.606], [8.292, 1.897, 3.506], [10.139, 1.864, 9.732], [3.297, 5.423, 6.629], [0.554, 7.306, 0.137], [5.891, 3.221, 2.518], [0.717, 5.625, 3.161]], "O": [[3.722, 1.352, 8.342], [2.259, 2.176, 0.025], [0.893, 8.791, 5.41], [7.926, 2.083, 0.682], [4.124, 2.797, 5.621], [5.611, 9.977, 8.399], [10.351, 7.937, 2.812], [6.518, 9.656, 0.488], [3.338, 9.295, 7.324], [5.281, 6.281, 8.474], [10.083, 6.251, 5.682], [7.453, 8.176, 9.039], [9.394, 3.181, 7.345], [10.38, 0.604, 7.326], [7.0, 7.399, 6.455], [2.54, 7.172, 4.829], [8.167, 5.678, 8.286], [5.709, 6.314, 2.089], [4.664, 2.213, 0.252], [8.366, 10.35, 5.427], [8.013, 0.358, 9.113], [3.328, 7.156, 1.62], [5.278, 6.1, 5.039], [4.026, 4.615, 1.036], [4.588, 8.704, 4.55], [0.421, 5.46, 8.134], [7.963, 7.596, 1.481], [1.639, 3.847, 5.166], [7.495, 6.805, 3.911], [0.012, 1.907, 5.055], [1.439, 2.658, 7.709], [7.674, 4.947, 5.743]], "Si": [[7.674, 9.225, 1.542], [8.876, 0.938, 10.357], [10.367, 2.076, 8.054], [4.494, 3.152, 1.623], [5.428, 9.731, 3.585], [4.031, 10.167, 8.535], [3.833, 5.653, 8.315], [6.869, 6.303, 5.319], [10.035, 1.747, 3.46], [7.459, 0.536, 4.186], [7.298, 6.391, 2.376], [6.895, 9.615, 9.303], [0.053, 9.481, 2.167], [3.689, 5.947, 5.025], [3.559, 2.531, 9.471], [4.168, 5.838, 2.115], [1.038, 5.925, 9.526]], "Ta": [[3.02, 0.472, 1.226], [2.395, 8.007, 0.229], [4.085, 1.549, 4.168], [1.743, 4.009, 3.363], [10.153, 6.05, 1.582], [2.936, 9.084, 5.502], [2.836, 3.527, 6.774], [10.238, 0.039, 5.517], [9.248, 5.063, 6.946], [7.681, 3.177, 2.17]]}}, "run_times": ["a learned potential's quench at 7 K/ps in LAMMPS, 4 melts to a run, 4 runs (399 to 402 atoms): 3,254 to 3,425 s each on 4 vCPUs (Intel Xeon).", "a learned potential's quench of 6 small cells in LAMMPS (82 atoms): 207 s on 4 vCPUs (Intel Xeon).", "r²SCAN relaxation, 6 runs (80 to 83 atoms): 28 to 120 s each on 16 vCPUs (AMD EPYC, Intel Xeon).", "r²SCAN single point, 6 runs (80 to 83 atoms): 7 to 24 s each on 16 vCPUs (AMD EPYC, Intel Xeon).", "HSE06 single point, 6 runs (80 to 83 atoms): 15 to 33 s each on 16 vCPUs (AMD EPYC, Intel Xeon)."]}